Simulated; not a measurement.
{"property": "cleavage", "host": "MgO", "host_structure": "rock-salt", "plane": "(1 1 0)", "series": ["The cleavage of rock-salt MgO", "The cleavage of rock-salt crystals on (1 1 0)"], "definition": "The work of separation is the energy to part the crystal at a cut, per unit area, and so is the sum of the two new faces' energies. The rigid one moves the two sides apart with no atom relaxed, and the traction is its slope with the opening. The cut is the one with the lowest relaxed work that was found in the plane's own cell, and the lowest work also counts any wider cell that was searched. Griffith's toughness is the stress intensity at which a sharp mode-I crack on this plane releases the lowest work, by anisotropic elasticity in plane strain. It is given as a range over the directions of the crack's front. It leaves out lattice trapping and plastic flow, so a ductile metal's real toughness is far higher. The z axis is the plane's normal, so a slab's upper face is (1 1 0).", "method": "r²SCAN in VASP 6.6.1 (a patched build), on 22 atoms that are 16.3 Å thick, in a cell of 2.97 × 4.20 Å, with about 12.5 Å of vacuum once they're apart. The learned potential PET-MAD ranked 2 cuts of the plane's own cell, and searched the lowest for other forms, in 34 relaxations from shakes and bursts of heat. It searched 3 doubled cells and the 2×2 one likewise, for reconstructions and stepped cuts, in 4816 more. r²SCAN then relaxed the starts that are listed, and every value and structure here is DFT's. No atom was added or removed, and a reconstruction of a longer period would be missed. Forms in which N or O pairs as in a molecule were left out, where there was any other. Proposed forms in which a layer peels off were left out, since in a metastable crystal they begin another phase. So were clean faces on which the search's heat or hard shakes had put an atom on another element's site, or sunk one metal below another, which takes diffusion. The slab's middle, with 6 of its atoms, was held as in the crystal. The rest was relaxed on 16 k-points, and the energy is on 48 k-points, with Gaussian smearing of 0.07 eV and, where its faces differ, a dipole correction. A relaxation had that only if the slab has a gap and its two vacuum levels differ by over 1 eV. The closed cell has the same points in the plane, and its cut was opened by lengthening its third vector, with fewer points along that as it opens. All values are from plane waves to 600 eV and the PAW datasets Mg and O_GW_new. Stresses were corrected for the basis's Pulay stress. Moments, parallel on each face, were tried on the atoms that lose bonds, in the rigid cut and in any low slab with a gap under 0.6 eV. A magnetic state is given if it's over 4 meV lower, so where moments are just setting in, a traction can be too high by a few per cent of the peak. PBEsol and r²SCAN+rVV10 repeated the key energies, and the traction at r²SCAN's peak, as single points on its structures, strained to their own lattices, but for r²SCAN+rVV10, which is on r²SCAN's. HSE06 repeated the relaxed work on the unstrained structures and 16 k-points, with r²SCAN's change to the finer mesh added. The other functionals had the starting moments of r²SCAN's magnetic states, and tried no others. Bader's charges are from critic2. Neighbours are listed out to 2.56 Å, or to 1.22 times the nearest one's distance if that is more, and gaps are those on the k-mesh. There is no spin–orbit coupling, zero-point motion or temperature.", "known_errors": "On the cases calculated so far, the main method missed its check against published measurements, most of them taken from abstracts or at second hand: Griffith's toughness was off by 31% (0.18 MPa√m) at the median of 37 measured planes of brittle crystals, and too low in 25, and the order was right in 92% of the pairs whose measurements differ by over 30%. The plane of lowest toughness was one that is seen to cleave most readily in 36 of 47 crystals. In a sample of planes, a finer k-mesh or a thicker slab moved the work by under 1%, but by 3% where a face reconstructs deeply. Single points in a second code, our DFT code, on the same structures gave most works within 2%, and all within about 4%. With dispersion a slab still attracts its images: twice the vacuum raised such functionals' works by up to 0.013 J/m², which is 3% of a layered crystal's. A harder search of the wider cells was then added wherever a wider form competes, except in metallic elements, but such a plane may have a still lower one. The traction is that of the cut of the lowest rigid work, and on the learned potential another cut's peak is over 10% lower in 4% of planes.", "rigid_work_of_separation_J_per_m2": {"r2SCAN": 5.39, "PBEsol": 5.03, "r2SCAN+rVV10": 5.75}, "relaxed_work_of_separation_J_per_m2": {"r2SCAN": 5.03, "PBEsol": 4.71, "r2SCAN+rVV10": 5.4, "HSE06": 4.8}, "relaxed_work_of_separation_in_a_wider_cell_J_per_m2": {"r2SCAN": 3.72, "PBEsol": 3.48, "r2SCAN+rVV10": 4.12, "HSE06": 3.43}, "agreement_on_the_lowest_work": "The methods span 0.69 J/m², or 19% of their mean size.", "peak_traction_GPa": {"r2SCAN": 36.3, "PBEsol": 33.8, "r2SCAN+rVV10": 37.3}, "agreement_on_the_traction": "The methods span 3.5 GPa, or 10% of their mean size.", "opening_at_the_peak_r2SCAN_ang": 0.56, "Griffith_toughness_r2SCAN_MPa_sqrt_m": [1.1, 1.15], "stiffness_along_the_normal_r2SCAN_GPa": 367, "cut": {"bonds_broken_in_the_cell": "4 Mg–O of 2.10 Å", "outermost_atoms": "1 Mg + 1 O on both faces", "gap_between_its_atomic_planes_ang": 1.48, "bonds_broken_per_nm2": 32.1, "rigid_work_per_broken_bond_r2SCAN_eV": 1.05}, "perfect_crystal_r2SCAN": {"space_group": "Fm-3m (225)", "conventional_cell_to_which_the_indices_refer": {"a_ang": 4.195}, "gap_eV": 5.73, "atoms": [{"element": "Mg", "neighbours_ang": "6 O at 2.098", "bader_charge_e": 1.67}, {"element": "O", "neighbours_ang": "6 Mg at 2.098", "bader_charge_e": -1.67}]}, "rigid_opening_r2SCAN": {"columns": ["opening_ang", "energy_J_per_m2", "traction_GPa", "gap_eV"], "rows": ["0 | 0.0 | 0.0 | 5.73", "0.15 | 0.163 | 19.9 | 5.49", "0.3 | 0.552 | 30.8 | 5.16", "0.45 | 1.056 | 35.5 | 4.8", "0.56 | 1.453 | 36.3 | 4.54", "0.6 | 1.597 | 36.2 | 4.44", "0.8 | 2.3 | 33.6 | 3.97", "1.05 | 3.07 | 27.8 | 3.42", "1.4 | 3.892 | 19.3 | 2.81", "1.9 | 4.621 | 10.5 | 2.23", "2.6 | 5.1 | 4.17 | 1.85", "3.6 | 5.321 | 1.0 | 1.75", "apart | 5.388 | – | 2.13"]}, "starts_on_the_coarser_mesh_r2SCAN": [{"start": "the rigid cut", "work_J_per_m2": 5.03, "ended": "as the one given"}, {"start": "a shake of the best", "work_J_per_m2": 5.03}, {"start": "the potential's lowest", "cells": 2, "cut": "another, which is stepped", "work_J_per_m2": 3.72, "ended": "as the one given"}, {"start": "a shake of the best", "cells": 2, "cut": "another, which is stepped", "work_J_per_m2": 3.72}], "relaxed_slab_r2SCAN": {"slab_gap_eV": 2.74, "ionisation_energy_of_the_highest_filled_level_which_may_be_a_surface_state_eV": 4.83, "outermost_atoms_of_either_face": [{"element": "O", "depth_ang": 0.0, "moved_outwards_ang": -0.04, "moved_sideways_ang": 0.0, "neighbours_ang": "2 Mg at 2.015, 2 Mg at 2.099", "bader_charge_e": -1.64}, {"element": "Mg", "depth_ang": 0.09, "moved_outwards_ang": -0.13, "moved_sideways_ang": 0.0, "neighbours_ang": "2 O at 1.995, 2 O at 2.099", "bader_charge_e": 1.65}, {"element": "Mg", "depth_ang": 1.36, "moved_outwards_ang": 0.08, "moved_sideways_ang": 0.0, "neighbours_ang": "2 O at 2.015, 2 O at 2.098, 2 O at 2.155", "bader_charge_e": 1.66}, {"element": "O", "depth_ang": 1.42, "moved_outwards_ang": 0.02, "moved_sideways_ang": 0.0, "neighbours_ang": "2 Mg at 1.995, 2 Mg at 2.098, 2 Mg at 2.127", "bader_charge_e": -1.68}], "structure": {"cell_ang": [[2.966, 0.0, 0.0], [0.0, 4.195, 0.0], [0.0, 0.0, 27.3]], "atoms_ang": ["Mg 2.966 4.195 6.380", "O 0.000 -2.098 6.292", "Mg 4.450 6.293 7.657", "O 1.483 0.000 7.714", "Mg 5.933 8.390 9.238", "O 2.966 2.098 9.220", "Mg 7.416 10.488 10.688", "O 4.450 4.195 10.696", "Mg 8.899 12.586 12.183", "O 5.933 6.293 12.183", "Mg 10.383 14.683 13.666", "O 7.416 8.390 13.666", "Mg 11.866 16.781 15.149", "O 8.899 10.488 15.149", "Mg 13.349 18.878 16.645", "O 10.383 12.586 16.637", "Mg 14.832 20.976 18.094", "O 11.866 14.683 18.113", "Mg 16.316 23.074 19.676", "O 13.349 16.781 19.619", "Mg 17.799 25.171 20.953", "O 14.832 18.878 21.040"]}}, "slab_in_the_wider_cell_r2SCAN": {"cell": "4.20 × 5.93 Å", "sort": "a stepped cut, which shares the atoms otherwise between the sides", "slab_gap_eV": 3.87, "ionisation_energy_of_the_highest_filled_level_which_may_be_a_surface_state_eV": 5.42, "outermost_atoms_of_either_face": [{"element": "O", "depth_ang": 0.0, "neighbours_ang": "2 Mg at 2.020, 2 Mg at 2.100", "bader_charge_e": -1.66}, {"element": "Mg", "depth_ang": 0.1, "neighbours_ang": "2 O at 1.973, 2 O at 2.100", "bader_charge_e": 1.67}, {"element": "O", "depth_ang": 1.45, "neighbours_ang": "1 Mg at 1.974, 1 Mg at 2.027, 1 Mg at 2.080, 2 Mg at 2.098", "bader_charge_e": -1.66}, {"element": "Mg", "depth_ang": 1.46, "neighbours_ang": "1 O at 2.020, 1 O at 2.045, 1 O at 2.065, 2 O at 2.098", "bader_charge_e": 1.66}], "structure": {"cell_ang": [[0.0, 4.195, 0.0], [-5.933, 0.0, 0.0], [0.0, 0.0, 28.8]], "atoms_ang": ["Mg 2.966 -4.195 6.417", "O 1.527 -4.195 7.767", "Mg 7.507 -6.293 7.781", "O 2.966 -2.098 6.317", "Mg 4.357 -6.293 7.781", "O 2.966 -6.293 9.280", "Mg 8.899 -8.390 9.270", "O 4.405 -4.195 7.767", "Mg 5.932 -8.390 9.100", "O 4.462 -8.390 10.702", "Mg 10.389 -10.488 10.706", "O 5.932 -6.293 9.116", "Mg 7.409 -10.488 10.707", "O 5.933 -10.488 12.169", "Mg 11.865 -12.586 12.168", "O 7.404 -8.390 10.703", "Mg 8.900 -12.586 12.188", "O 7.416 -12.586 13.666", "Mg 13.349 -14.683 13.666", "O 8.899 -10.488 12.191", "Mg 10.383 -14.683 13.666", "O 8.899 -14.683 15.149", "Mg 14.832 -16.781 15.149", "O 10.383 -12.586 13.666", "Mg 11.866 -16.781 15.149", "O 10.383 -16.781 16.624", "Mg 16.315 -18.878 16.627", "O 11.866 -14.683 15.149", "Mg 13.350 -18.878 16.646", "O 11.879 -18.878 18.112", "Mg 17.806 -20.976 18.108", "O 13.349 -16.781 16.646", "Mg 14.826 -20.976 18.108", "O 13.350 -20.976 19.699", "Mg 19.283 -23.074 19.715", "O 14.820 -18.878 18.112", "Mg 16.316 -23.074 19.545", "O 14.877 -23.074 21.047", "Mg 20.858 -25.171 21.034", "O 16.316 -20.976 19.535", "Mg 17.708 -25.171 21.034", "O 16.316 -25.171 22.498", "Mg 22.249 -27.269 22.398", "O 17.755 -23.074 21.047"]}}, "run_times": ["r²SCAN relaxation of the crystal, in VASP (2 atoms): 50 s on 16 vCPUs (AMD EPYC).", "a search of cuts and their faces on the learned potential PET-MAD (22 atoms): 132 s on 16 vCPUs (AMD EPYC).", "r²SCAN relaxation of a slab, in VASP (22 atoms): 498 s on 16 vCPUs (AMD EPYC).", "r²SCAN relaxation of a slab, from a shake, in VASP (22 atoms): 392 s on 16 vCPUs (AMD EPYC).", "r²SCAN single point of the closed cell, in VASP, 2 runs (22 atoms): 45 to 118 s each on 16 vCPUs (AMD EPYC).", "r²SCAN single point of a slab, in VASP, 3 runs (22 atoms): 212 to 514 s each on 16 vCPUs (AMD EPYC).", "r²SCAN single point of a partly opened cut, in VASP, 11 runs (22 atoms): 125 to 382 s each on 16 vCPUs (AMD EPYC).", "PBEsol relaxation of the crystal, in VASP (2 atoms): 9 s on 16 vCPUs (AMD EPYC).", "PBEsol single point of the closed cell, in VASP (22 atoms): 39 s on 16 vCPUs (AMD EPYC).", "PBEsol single point of a slab, in VASP, 2 runs (22 atoms): 69 to 91 s each on 16 vCPUs (AMD EPYC).", "PBEsol single point of a partly opened cut, in VASP (22 atoms): 69 s on 16 vCPUs (AMD EPYC).", "r²SCAN+rVV10 single point of the closed cell, in VASP (22 atoms): 209 s on 16 vCPUs (AMD EPYC).", "r²SCAN+rVV10 single point of a slab, in VASP, 2 runs (22 atoms): 211 to 223 s each on 16 vCPUs (AMD EPYC).", "r²SCAN+rVV10 single point of a partly opened cut, in VASP (22 atoms): 297 s on 16 vCPUs (AMD EPYC).", "HSE06 single point of the closed cell, in VASP (22 atoms): 442 s on 32 vCPUs (AMD EPYC).", "HSE06 single point of a slab, in VASP, 3 runs (22 to 44 atoms): 666 to 1,768 s each on 32 vCPUs (AMD EPYC).", "a search of faces in a wider cell on the learned potential PET-MAD, 8 runs (44 to 88 atoms): 592 to 10,001 s each on 16 vCPUs (AMD EPYC, Intel Xeon).", "r²SCAN relaxation of a slab, in VASP, 2 runs (44 atoms): 233 to 564 s each on 32 vCPUs (AMD EPYC).", "r²SCAN relaxation of a slab, from a shake, in VASP (44 atoms): 2,453 s on 32 vCPUs (AMD EPYC).", "r²SCAN single point of a slab, in VASP, 4 runs (44 atoms): 195 to 280 s each on 32 vCPUs (AMD EPYC, Intel Xeon).", "PBEsol single point of a slab, in VASP, 2 runs (44 atoms): 125 to 270 s each on 32 vCPUs (AMD EPYC, Intel Xeon).", "r²SCAN+rVV10 single point of a slab, in VASP, 2 runs (44 atoms): 278 to 399 s each on 32 vCPUs (AMD EPYC, Intel Xeon).", "r²SCAN phonons and stiffness of the unstrained crystal, in VASP (32 atoms): 373 s on 32 vCPUs (AMD EPYC)."]}